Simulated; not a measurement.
{"formula": "Zn2(PO4)F", "space_group": "C2/c", "property": "infrared spectrum", "method": {"name": "r²SCAN, from the harmonic vibrations at Γ and the Born charges", "program": "dft", "known_error": "In our tests of r²SCAN on 200 measured infrared and Raman lines of 41 crystals, half of the frequencies were within 1.6% and nine in ten within 7%, soft ones worst, but no intensity was compared with a measurement."}, "notes": ["By symmetry, the optical modes are 24Ag + 24Bg, seen in Raman spectra alone; and 23Au + 22Bu, seen in infrared spectra alone.", "Only a few kinds of bond are examined in naming a mode's motion, so it may also stretch others.", "The lines are at their harmonic, transverse frequencies, and a negative one is imaginary. Stability away from Γ wasn't calculated. Intensities are areas, averaged over directions and for a mole of the formula as it's written. A relative one has the largest as 100, and is null where symmetry forbids the line. Brackets give the direction of the field that is absorbed. Only the main shares of the kinetic energy are given.", "The remaining notes are on the crystal's structure and ground state.", "The gap in r²SCAN is typically 20 to 30% too narrow, by our tests."], "caution": "Some of these results are doubtful; see the notes after them.", "values": {"infrared_active_lines": 45, "strongest_line_cm-1": null, "as_calculated_for_the_unstable_structure": {"strongest_line_cm-1": 1047, "its_intensity_km_per_mol": 841, "total_intensity_km_per_mol": 4552, "highest_polar_longitudinal_frequency_cm-1": 1133, "lines": [{"frequency_cm-1": -79, "symmetry": "Bu (⊥ b)", "relative_intensity": 8, "raman_active": false, "kinetic_energy": "F 75%, Zn 20%"}, {"frequency_cm-1": 61, "symmetry": "Au (∥ b)", "relative_intensity": 0, "raman_active": false, "kinetic_energy": "Zn 74%"}, {"frequency_cm-1": 83, "symmetry": "Ag", "relative_intensity": null, "raman_active": true, "kinetic_energy": "Zn 78%"}, {"frequency_cm-1": 83, "symmetry": "Bg", "relative_intensity": null, "raman_active": true, "kinetic_energy": "Zn 59%, F 19%, O 16%"}, {"frequency_cm-1": 99, "symmetry": "Bu (⊥ b)", "relative_intensity": 0, "raman_active": false, "kinetic_energy": "Zn 87%"}, {"frequency_cm-1": 112, "symmetry": "Bu (⊥ b)", "relative_intensity": 0, "raman_active": false, "kinetic_energy": "Zn 64%, O 26%"}, {"frequency_cm-1": 116, "symmetry": "Ag", "relative_intensity": null, "raman_active": true, "kinetic_energy": "Zn 82%"}, {"frequency_cm-1": 116, "symmetry": "Bg", "relative_intensity": null, "raman_active": true, "kinetic_energy": "Zn 88%"}, {"frequency_cm-1": 117, "symmetry": "Au (∥ b)", "relative_intensity": 4, "raman_active": false, "kinetic_energy": "Zn 82%"}, {"frequency_cm-1": 129, "symmetry": "Bg", "relative_intensity": null, "raman_active": true, "kinetic_energy": "Zn 70%, O 27%"}, {"frequency_cm-1": 133, "symmetry": "Au (∥ b)", "relative_intensity": 0, "raman_active": false, "kinetic_energy": "Zn 78%"}, {"frequency_cm-1": 135, "symmetry": "Bg", "relative_intensity": null, "raman_active": true, "kinetic_energy": "Zn 36%, F 31%, O 25%"}, {"frequency_cm-1": 136, "symmetry": "Ag", "relative_intensity": null, "raman_active": true, "kinetic_energy": "Zn 66%"}, {"frequency_cm-1": 144, "symmetry": "Bu (⊥ b)", "relative_intensity": 0, "raman_active": false, "kinetic_energy": "Zn 77%"}, {"frequency_cm-1": 151, "symmetry": "Bg", "relative_intensity": null, "raman_active": true, "kinetic_energy": "Zn 59%, O 36%"}, {"frequency_cm-1": 154, "symmetry": "Ag", "relative_intensity": null, "raman_active": true, "kinetic_energy": "Zn 59%, O 26%"}, {"frequency_cm-1": 158, "symmetry": "Au (∥ b)", "relative_intensity": 7, "raman_active": false, "kinetic_energy": "Zn 44%, O 27%, F 24%"}, {"frequency_cm-1": 159, "symmetry": "Bu (⊥ b)", "relative_intensity": 3, "raman_active": false, "kinetic_energy": "O 53%, Zn 28%"}, {"frequency_cm-1": 159, "symmetry": "Ag", "relative_intensity": null, "raman_active": true, "kinetic_energy": "Zn 63%, O 17%, F 15%"}, {"frequency_cm-1": 165, "symmetry": "Bg", "relative_intensity": null, "raman_active": true, "kinetic_energy": "Zn 45%, O 26%, F 20%"}, {"frequency_cm-1": 166, "symmetry": "Bu (⊥ b)", "relative_intensity": 13, "raman_active": false, "kinetic_energy": "O 40%, Zn 34%, F 25%"}, {"frequency_cm-1": 177, "symmetry": "Ag", "relative_intensity": null, "raman_active": true, "kinetic_energy": "Zn 41%, F 31%, O 22%"}, {"frequency_cm-1": 182, "symmetry": "Au (∥ b)", "relative_intensity": 1, "raman_active": false, "kinetic_energy": "F 45%, Zn 40%"}, {"frequency_cm-1": 185, "symmetry": "Bg", "relative_intensity": null, "raman_active": true, "kinetic_energy": "Zn 37%, F 35%, O 21%"}, {"frequency_cm-1": 189, "symmetry": "Bg", "relative_intensity": null, "raman_active": true, "kinetic_energy": "O 44%, Zn 34%, F 17%"}, {"frequency_cm-1": 191, "symmetry": "Ag", "relative_intensity": null, "raman_active": true, "kinetic_energy": "Zn 55%, O 40%"}, {"frequency_cm-1": 191, "symmetry": "Au (∥ b)", "relative_intensity": 2, "raman_active": false, "kinetic_energy": "O 56%, Zn 24%"}, {"frequency_cm-1": 205, "symmetry": "Bu (⊥ b)", "relative_intensity": 18, "raman_active": false, "kinetic_energy": "O 58%, Zn 26%"}, {"frequency_cm-1": 205, "symmetry": "Ag", "relative_intensity": null, "raman_active": true, "kinetic_energy": "O 71%, Zn 24%", "motion": "turns PO₄ groups"}, {"frequency_cm-1": 209, "symmetry": "Au (∥ b)", "relative_intensity": 0, "raman_active": false, "kinetic_energy": "O 59%, F 18%, Zn 16%"}, {"frequency_cm-1": 214, "symmetry": "Au (∥ b)", "relative_intensity": 7, "raman_active": false, "kinetic_energy": "Zn 49%, O 37%"}, {"frequency_cm-1": 222, "symmetry": "Bg", "relative_intensity": null, "raman_active": true, "kinetic_energy": "Zn 68%, O 16%, F 15%"}, {"frequency_cm-1": 225, "symmetry": "Ag", "relative_intensity": null, "raman_active": true, "kinetic_energy": "F 61%, Zn 21%, O 17%"}, {"frequency_cm-1": 234, "symmetry": "Au (∥ b)", "relative_intensity": 0, "raman_active": false, "kinetic_energy": "O 38%, Zn 31%, F 22%"}, {"frequency_cm-1": 240, "symmetry": "Bg", "relative_intensity": null, "raman_active": true, "kinetic_energy": "O 73%"}, {"frequency_cm-1": 243, "symmetry": "Au (∥ b)", "relative_intensity": 2, "raman_active": false, "kinetic_energy": "O 41%, Zn 27%, F 27%"}, {"frequency_cm-1": 244, "symmetry": "Bu (⊥ b)", "relative_intensity": 15, "raman_active": false, "kinetic_energy": "O 51%, F 24%, Zn 18%"}, {"frequency_cm-1": 255, "symmetry": "Bu (⊥ b)", "relative_intensity": 3, "raman_active": false, "kinetic_energy": "Zn 62%, O 26%"}, {"frequency_cm-1": 265, "symmetry": "Ag", "relative_intensity": null, "raman_active": true, "kinetic_energy": "O 72%"}, {"frequency_cm-1": 266, "symmetry": "Bg", "relative_intensity": null, "raman_active": true, "kinetic_energy": "F 35%, Zn 28%, O 25%"}, {"frequency_cm-1": 268, "symmetry": "Bu (⊥ b)", "relative_intensity": 13, "raman_active": false, "kinetic_energy": "O 49%, Zn 26%", "motion": "stretches Zn–O"}, {"frequency_cm-1": 272, "symmetry": "Ag", "relative_intensity": null, "raman_active": true, "kinetic_energy": "O 38%, F 29%, Zn 29%"}, {"frequency_cm-1": 277, "symmetry": "Bg", "relative_intensity": null, "raman_active": true, "kinetic_energy": "O 69%, Zn 17%", "motion": "stretches Zn–O"}, {"frequency_cm-1": 279, "symmetry": "Au (∥ b)", "relative_intensity": 21, "raman_active": false, "kinetic_energy": "O 43%, Zn 32%", "motion": "stretches Zn–O"}, {"frequency_cm-1": 285, "symmetry": "Ag", "relative_intensity": null, "raman_active": true, "kinetic_energy": "Zn 40%, O 31%, F 23%"}, {"frequency_cm-1": 308, "symmetry": "Bg", "relative_intensity": null, "raman_active": true, "kinetic_energy": "O 48%, P 29%, Zn 15%", "motion": "shifts PO₄ groups"}, {"frequency_cm-1": 320, "symmetry": "Au (∥ b)", "relative_intensity": 1, "raman_active": false, "kinetic_energy": "O 65%, Zn 17%", "motion": "stretches Zn–O"}, {"frequency_cm-1": 321, "symmetry": "Bu (⊥ b)", "relative_intensity": 2, "raman_active": false, "kinetic_energy": "O 62%, Zn 20%", "motion": "stretches Zn–O"}, {"frequency_cm-1": 330, "symmetry": "Ag", "relative_intensity": null, "raman_active": true, "kinetic_energy": "O 64%, P 19%", "motion": "stretches Zn–O"}, {"frequency_cm-1": 333, "symmetry": "Bu (⊥ b)", "relative_intensity": 4, "raman_active": false, "kinetic_energy": "O 70%, Zn 15%", "motion": "turns PO₄ groups"}, {"frequency_cm-1": 339, "symmetry": "Au (∥ b)", "relative_intensity": 0, "raman_active": false, "kinetic_energy": "O 73%", "motion": "turns PO₄ groups"}, {"frequency_cm-1": 364, "symmetry": "Ag", "relative_intensity": null, "raman_active": true, "kinetic_energy": "O 74%", "motion": "stretches Zn–O"}, {"frequency_cm-1": 369, "symmetry": "Bg", "relative_intensity": null, "raman_active": true, "kinetic_energy": "O 67%, Zn 16%, P 16%", "motion": "stretches Zn–O"}, {"frequency_cm-1": 414, "symmetry": "Bu (⊥ b)", "relative_intensity": 4, "raman_active": false, "kinetic_energy": "O 65%, F 28%", "motion": "bends PO₄ groups"}, {"frequency_cm-1": 417, "symmetry": "Bg", "relative_intensity": null, "raman_active": true, "kinetic_energy": "O 95%", "motion": "bends PO₄ groups"}, {"frequency_cm-1": 418, "symmetry": "Au (∥ b)", "relative_intensity": 0, "raman_active": false, "kinetic_energy": "O 87%", "motion": "bends PO₄ groups"}, {"frequency_cm-1": 425, "symmetry": "Ag", "relative_intensity": null, "raman_active": true, "kinetic_energy": "O 90%", "motion": "bends PO₄ groups"}, {"frequency_cm-1": 451, "symmetry": "Bg", "relative_intensity": null, "raman_active": true, "kinetic_energy": "F 87%", "motion": "stretches Zn–F"}, {"frequency_cm-1": 457, "symmetry": "Bu (⊥ b)", "relative_intensity": 21, "raman_active": false, "kinetic_energy": "F 58%, O 33%", "motion": "stretches Zn–F"}, {"frequency_cm-1": 460, "symmetry": "Ag", "relative_intensity": null, "raman_active": true, "kinetic_energy": "O 52%, F 45%", "motion": "stretches Zn–F and Zn–O"}, {"frequency_cm-1": 464, "symmetry": "Au (∥ b)", "relative_intensity": 3, "raman_active": false, "kinetic_energy": "F 81%", "motion": "stretches Zn–F"}, {"frequency_cm-1": 464, "symmetry": "Ag", "relative_intensity": null, "raman_active": true, "kinetic_energy": "O 48%, F 45%", "motion": "stretches Zn–F and Zn–O"}, {"frequency_cm-1": 474, "symmetry": "Bg", "relative_intensity": null, "raman_active": true, "kinetic_energy": "O 96%", "motion": "bends PO₄ groups"}, {"frequency_cm-1": 496, "symmetry": "Au (∥ b)", "relative_intensity": 0, "raman_active": false, "kinetic_energy": "O 92%", "motion": "bends PO₄ groups"}, {"frequency_cm-1": 511, "symmetry": "Bu (⊥ b)", "relative_intensity": 0, "raman_active": false, "kinetic_energy": "O 93%", "motion": "bends PO₄ groups"}, {"frequency_cm-1": 561, "symmetry": "Bu (⊥ b)", "relative_intensity": 14, "raman_active": false, "kinetic_energy": "O 72%, P 27%", "motion": "bends PO₄ groups"}, {"frequency_cm-1": 564, "symmetry": "Bg", "relative_intensity": null, "raman_active": true, "kinetic_energy": "O 67%, P 32%", "motion": "bends PO₄ groups"}, {"frequency_cm-1": 574, "symmetry": "Ag", "relative_intensity": null, "raman_active": true, "kinetic_energy": "O 74%, P 24%", "motion": "bends PO₄ groups"}, {"frequency_cm-1": 579, "symmetry": "Au (∥ b)", "relative_intensity": 6, "raman_active": false, "kinetic_energy": "O 78%, P 17%", "motion": "bends PO₄ groups"}, {"frequency_cm-1": 585, "symmetry": "Bu (⊥ b)", "relative_intensity": 25, "raman_active": false, "kinetic_energy": "O 74%, P 24%", "motion": "bends PO₄ groups"}, {"frequency_cm-1": 597, "symmetry": "Bg", "relative_intensity": null, "raman_active": true, "kinetic_energy": "O 78%, P 20%", "motion": "bends PO₄ groups"}, {"frequency_cm-1": 598, "symmetry": "Ag", "relative_intensity": null, "raman_active": true, "kinetic_energy": "O 74%, P 23%", "motion": "bends PO₄ groups"}, {"frequency_cm-1": 598, "symmetry": "Au (∥ b)", "relative_intensity": 7, "raman_active": false, "kinetic_energy": "O 77%, P 21%", "motion": "bends PO₄ groups"}, {"frequency_cm-1": 611, "symmetry": "Bu (⊥ b)", "relative_intensity": 2, "raman_active": false, "kinetic_energy": "O 83%, P 15%", "motion": "bends PO₄ groups"}, {"frequency_cm-1": 614, "symmetry": "Ag", "relative_intensity": null, "raman_active": true, "kinetic_energy": "O 76%, P 23%", "motion": "bends PO₄ groups"}, {"frequency_cm-1": 618, "symmetry": "Au (∥ b)", "relative_intensity": 6, "raman_active": false, "kinetic_energy": "O 80%, P 17%", "motion": "bends PO₄ groups"}, {"frequency_cm-1": 630, "symmetry": "Bg", "relative_intensity": null, "raman_active": true, "kinetic_energy": "O 82%, P 16%", "motion": "bends PO₄ groups"}, {"frequency_cm-1": 958, "symmetry": "Bu (⊥ b)", "relative_intensity": 0, "raman_active": false, "kinetic_energy": "O 98%", "motion": "stretches P–O symmetrically"}, {"frequency_cm-1": 964, "symmetry": "Au (∥ b)", "relative_intensity": 2, "raman_active": false, "kinetic_energy": "O 99%", "motion": "stretches P–O symmetrically"}, {"frequency_cm-1": 973, "symmetry": "Bg", "relative_intensity": null, "raman_active": true, "kinetic_energy": "O 97%", "motion": "stretches P–O symmetrically"}, {"frequency_cm-1": 975, "symmetry": "Ag", "relative_intensity": null, "raman_active": true, "kinetic_energy": "O 97%", "motion": "stretches P–O symmetrically"}, {"frequency_cm-1": 1007, "symmetry": "Au (∥ b)", "relative_intensity": 58, "raman_active": false, "kinetic_energy": "O 60%, P 40%", "motion": "stretches P–O antisymmetrically"}, {"frequency_cm-1": 1011, "symmetry": "Bu (⊥ b)", "relative_intensity": 83, "raman_active": false, "kinetic_energy": "O 57%, P 43%", "motion": "stretches P–O antisymmetrically"}, {"frequency_cm-1": 1014, "symmetry": "Bg", "relative_intensity": null, "raman_active": true, "kinetic_energy": "O 63%, P 37%", "motion": "stretches P–O antisymmetrically"}, {"frequency_cm-1": 1017, "symmetry": "Bu (⊥ b)", "relative_intensity": 37, "raman_active": false, "kinetic_energy": "O 59%, P 41%", "motion": "stretches P–O antisymmetrically"}, {"frequency_cm-1": 1018, "symmetry": "Ag", "relative_intensity": null, "raman_active": true, "kinetic_energy": "O 59%, P 41%", "motion": "stretches P–O antisymmetrically"}, {"frequency_cm-1": 1020, "symmetry": "Au (∥ b)", "relative_intensity": 36, "raman_active": false, "kinetic_energy": "O 56%, P 44%", "motion": "stretches P–O antisymmetrically"}, {"frequency_cm-1": 1040, "symmetry": "Ag", "relative_intensity": null, "raman_active": true, "kinetic_energy": "O 62%, P 37%", "motion": "stretches P–O antisymmetrically"}, {"frequency_cm-1": 1042, "symmetry": "Au (∥ b)", "relative_intensity": 8, "raman_active": false, "kinetic_energy": "O 58%, P 42%", "motion": "stretches P–O antisymmetrically"}, {"frequency_cm-1": 1047, "symmetry": "Bu (⊥ b)", "relative_intensity": 100, "raman_active": false, "kinetic_energy": "O 60%, P 39%", "motion": "stretches P–O antisymmetrically"}, {"frequency_cm-1": 1077, "symmetry": "Bg", "relative_intensity": null, "raman_active": true, "kinetic_energy": "O 61%, P 39%", "motion": "stretches P–O antisymmetrically"}, {"frequency_cm-1": 1084, "symmetry": "Ag", "relative_intensity": null, "raman_active": true, "kinetic_energy": "O 62%, P 38%", "motion": "stretches P–O antisymmetrically"}, {"frequency_cm-1": 1136, "symmetry": "Bg", "relative_intensity": null, "raman_active": true, "kinetic_energy": "O 60%, P 40%", "motion": "stretches P–O antisymmetrically"}]}}, "structure": {"cell": {"a": 12.875, "b": 6.373, "c": 9.709, "beta": 118.26}, "sites": [["Zn", "8f", 0.0594, 0.2244, 0.0056], ["Zn", "8f", 0.1579, 0.394, 0.3592], ["P", "8f", 0.1742, 0.0986, 0.8066], ["O", "8f", 0.0792, 0.0437, 0.6401], ["O", "8f", 0.1321, 0.2898, 0.8649], ["O", "8f", 0.1925, 0.0834, 0.4201], ["O", "8f", 0.2094, 0.3489, 0.1946], ["F", "8f", 0.0174, 0.3892, 0.3956]], "relaxed_in": "r²SCAN", "starting_structure": "a guess, made by putting other elements into another crystal's structure, and relaxing or resizing it with learned potentials"}, "ground_state": {"method": "r²SCAN", "program": "dft", "energy_above_hull_meV_per_atom": 0, "magnetic_order": "none"}, "notes_on_the_results": {"notes": ["The second strongest line, at 1011 cm⁻¹, is 83% as strong as the strongest, so a small error could make them change places. No line or strength counts as a value, since the structure is unstable.", "The Born charges, as means over directions and each element's atoms, are 2.38 for Zn, 3.56 for P, −1.77 for O and −1.26 for F. A line's dipole needn't follow from the mean Born charges, since their principal values run from −2.74 to −1.04 for O and from −1.71 to −1.00 for F.", "An imaginary frequency means that in r²SCAN the crystal would distort along that vibration. Moving the atoms along the vibration at 79i cm⁻¹ would lower the space group to Cc."]}, "run_times": {"this_property": ["r²SCAN DFPT Γ-point phonons, permittivity and Born charges with their ground state (32 atoms, 30 k-points, further k-points of its own for the field's response): 1.9 min on 16 vCPUs (Intel Xeon)."]}}